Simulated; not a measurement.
{"property": "ideal shear strength", "host": "Cu6Sn5", "host_structure": "η′-phase", "load": "shear on (1 1 0) along [1 -1 0]", "series": ["Ideal strengths of η′-phase Cu6Sn5", "The ideal strength of η′-phase crystals in shear on (1 1 0) along [1 -1 0]"], "definition": "The crystal's (1 1 0) planes, whose normal is z, are sheared evenly towards [1 -1 0], which is x, with its atoms and the other five stresses relaxed. The ideal strength is the first peak of the true stress against the engineering strain, along a path that keeps the cell's periodicity and the symmetry that the load leaves. It is an upper bound for a crystal with no defects, and real ones usually fail far below it.", "method": "r²SCAN, PBEsol and RPBE each relaxed the crystal and followed its own path, in VASP 6.6.1 (a patched build), in a cell of 22 atoms with 240 k-points and Methfessel–Paxton smearing of 0.2 eV. All values are from plane waves to 600 eV and the PAW datasets Cu_GW and Sn_d_GW. Stresses were corrected for the basis's Pulay stress. An optimiser of ours relaxed whatever the load's symmetry leaves free, until what was left should change the stress by about 1% or 0.02 GPa, though a point, even the peak, can be some 6% high where the crystal is about to give way. The highest point was then nudged, within that symmetry, and relaxed again more tightly. A fall of under 2% or 0.12 GPa isn't counted as a peak. The peak is the highest calculated point, so its strain can be off by half a step, and its stress can be about 2% low. The runs had no spin. There is no spin–orbit coupling, zero-point motion or temperature.", "known_errors": "On the cases calculated so far, the main method missed its check against published measurements, most of them taken from abstracts or at second hand: a crystal's lowest limit in shear differed from the stress at an indenter's first pop-in by 38% (1.9 GPa) at the median of 22 crystals, and was the higher in 12, and the order was right in 83% of the pairs whose measurements differ by over 30%. In a sample of cases, a finer k-mesh with less smearing moved most peaks by under 1%, but several metals' by up to 7%. Where a curve pauses, the mesh can also decide whether that pause counts as the first peak, and so change the value severalfold. Single points in a second code, our DFT code, on the same structures gave most peak stresses within 2%, and all over 1 GPa within 6%. A metal's first slope is less certain than its peak. ", "doubts": ["Some of these results are doubtful; see the notes after them."], "peak_stress_GPa": {"r2SCAN": 5.52, "PBEsol": 5.61, "RPBE": 4.13}, "agreement": "The methods span 1.48 GPa, or 29% of their mean size.", "strain_at_the_peak_percent": {"r2SCAN": 17.5, "PBEsol": 17.5, "RPBE": 17.5}, "how_the_path_ends": {"r2SCAN, PBEsol and RPBE": "The stress passes through a smooth peak."}, "earlier_instability": "Whether a distortion that the path forbids sets in earlier wasn't tested.", "unstrained_crystal": {"space_group": "C2/c (15)", "conventional_cell_to_which_the_indices_refer": {"r2SCAN": {"a_ang": 11.0, "b_ang": 7.286, "c_ang": 9.801, "beta": 98.49}, "PBEsol": {"a_ang": 10.933, "b_ang": 7.248, "c_ang": 9.746, "beta": 98.52}, "RPBE": {"a_ang": 11.268, "b_ang": 7.47, "c_ang": 10.05, "beta": 98.56}}, "structure_r2SCAN": {"cell_ang": [[6.597, 0.0, 0.0], [2.574, 0.499, 6.054], [-1.206, -9.727, 0.0]], "atoms_ang": ["Cu 5.369 -1.689 3.487", "Cu 3.401 -2.701 2.263", "Cu 2.596 -7.539 2.567", "Cu 4.563 -6.527 3.791", "Cu 6.643 -5.518 4.908", "Cu 0.683 -8.569 1.198", "Cu 1.321 -3.710 1.145", "Cu 7.282 -0.659 4.855", "Cu 0.000 0.000 0.000", "Cu -0.603 -4.863 0.000", "Cu 5.645 -2.351 0.978", "Cu 2.319 -6.877 5.076", "Sn 2.294 -4.873 3.357", "Sn 3.755 -9.055 4.672", "Sn 5.670 -4.355 2.697", "Sn 4.210 -0.173 1.382", "Sn 6.150 -3.003 5.706", "Sn 1.159 -1.205 2.241", "Sn 1.814 -6.224 0.348", "Sn 6.805 -8.023 3.813", "Sn 3.072 -2.032 4.850", "Sn 4.892 -7.196 1.204"]}}, "path_r2SCAN": {"columns": ["strain_percent", "stress_GPa", "energy_meV_per_atom", "volume_change_percent", "strain_along_z_percent", "the_Cu–Sn_bond_that_stretches_most_ang"], "rows": ["0.0 | 0.0 | 0.0 | 0.0 | 0.0 | 2.841", "1.4 | 0.64 | 0.5 | 0.0 | 0.0 | 2.862", "3.5 | 1.58 | 3.1 | 0.1 | 0.1 | 2.894", "7.0 | 2.99 | 11.9 | 0.4 | 0.4 | 2.957", "10.5 | 4.14 | 25.7 | 0.8 | 0.8 | 3.051", "14.0 | 5.08 | 43.4 | 1.4 | 1.3 | 3.186", "17.5 | 5.52 | 63.4 | 2.1 | 1.9 | 3.383", "19.2 | 5.46 | 73.7 | 2.5 | 2.0 | 3.489", "21.0 | 5.16 | 83.5 | 2.9 | 1.9 | 3.605"]}, "path_PBEsol_strain_percent_and_stress_GPa": "0.0 0.0; 1.4 0.61; 3.5 1.54; 7.0 2.93; 10.5 4.13; 14.0 5.09; 17.5 5.61; 19.2 5.53; 21.0 5.12", "path_RPBE_strain_percent_and_stress_GPa": "0.0 0.0; 1.4 0.44; 3.5 1.11; 7.0 2.18; 10.5 3.12; 14.0 3.83; 17.5 4.13; 19.2 4.07; 21.0 3.8", "at_the_highest_stress_r2SCAN": {"space_group": "P-1 (2)", "stresses_xx_yy_zz_yz_xz_xy_GPa_tension_positive": [0.02, 0.01, 0.02, 0.0, 5.52, 0.01], "bonds_in_the_cell_with_their_lengths_unstrained_and_here_ang": ["2 Cu–Sn: 2.84 to 3.38", "2 Cu–Cu: 2.53 to 2.87", "2 Cu–Cu: 2.65 to 2.96", "2 Cu–Sn: 2.68 to 2.92", "2 Cu–Sn: 2.71 to 2.92", "2 Cu–Cu: 2.57 to 2.75", "2 Cu–Sn: 2.75 to 2.94", "35 more sets", "2 Cu–Sn: 2.69 to 2.56", "2 Cu–Cu: 2.61 to 2.48", "2 Cu–Sn: 2.81 to 2.67"], "structure": {"cell_ang": [[6.644, 0.0, 0.0], [3.648, 0.302, 6.166], [-1.153, -9.685, 0.0]], "atoms_ang": ["Cu 6.144 -1.889 3.707", "Cu 3.776 -2.710 2.301", "Cu 2.995 -7.495 2.459", "Cu 5.363 -6.673 3.865", "Cu 7.642 -5.661 5.024", "Cu 0.886 -8.557 1.213", "Cu 1.497 -3.722 1.142", "Cu 8.253 -0.826 4.953", "Cu 0.000 0.000 0.000", "Cu -0.577 -4.842 0.000", "Cu 5.935 -2.353 1.134", "Cu 3.204 -7.030 5.032", "Sn 2.958 -4.952 3.351", "Sn 4.763 -9.175 4.803", "Sn 6.181 -4.431 2.815", "Sn 4.376 -0.208 1.363", "Sn 7.314 -3.156 5.835", "Sn 1.542 -1.247 2.218", "Sn 1.825 -6.228 0.331", "Sn 7.597 -8.136 3.948", "Sn 3.917 -2.220 4.926", "Sn 5.222 -7.163 1.240"]}}, "notes_on_the_results": {"doubts": ["r²SCAN gave no phonons or elastic constants with no load. Its run crashed, or ran out of time or memory."]}, "run_times": ["r²SCAN relaxation of the crystal, in VASP (22 atoms): 7,616 s on 32 vCPUs (AMD EPYC).", "r²SCAN relaxations along the path, in VASP, 9 runs (22 atoms): 2,066 to 6,777 s each on 32 vCPUs (AMD EPYC, Intel Xeon).", "phonons and stiffness of the unstrained crystal, in VASP, with no result as it passed its time limit: 36,004 s on 32 vCPUs (AMD EPYC).", "PBEsol relaxation of the crystal, in VASP (22 atoms): 2,023 s on 32 vCPUs (AMD EPYC).", "PBEsol relaxations along the path, in VASP, 9 runs (22 atoms): 1,981 to 4,926 s each on 32 vCPUs (AMD EPYC, Intel Xeon).", "RPBE relaxation of the crystal, in VASP (22 atoms): 2,300 s on 32 vCPUs (Intel Xeon).", "RPBE relaxations along the path, in VASP, 9 runs (22 atoms): 2,084 to 6,710 s each on 32 vCPUs (AMD EPYC, Intel Xeon)."]}